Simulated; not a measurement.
{"formula": "YAuAl4Ge2", "space_group": "R-3m", "property": "plasma frequency and Fermi velocity", "method": {"name": "r²SCAN", "program": "The DFT code and BoltzTraP2 26.3.1", "known_error": "In our tests on 28 metals, its plasma frequencies missed the measured ones by 13% in the median and were mostly too high, most of all in the magnets Fe and FeSn, at 1.7 and 2.6 times the measured."}, "notes": ["BoltzTraP2 interpolated the bands from 169 irreducible k-points. The sums over the Fermi surface are at 300 K, without spin–orbit coupling. The plasma frequency is Drude's, unscreened. All electrons are taken to have one mean free path λ, which isn't calculated. Correlations that make electrons heavier are left out."], "structure": {"cell": {"a": 4.206, "c": 30.967}, "sites": [["Y", "3a", 0, 0, 0], ["Au", "3b", 0, 0, 0.5], ["Al", "6c", 0, 0, 0.1925], ["Al", "6c", 0, 0, 0.4169], ["Ge", "6c", 0, 0, 0.2775]], "relaxed_in": "r²SCAN", "starting_structure": "a guess, made by putting other elements into another crystal's structure, and relaxing or resizing it with learned potentials"}, "values": {"plasma_frequency_eV": 3.92, "rms_fermi_velocity_1e5_m_per_s": 8.0, "resistivity_times_mean_free_path_1e-16_ohm_m2": 26.3, "lowest_plasma_frequency_eV": 2.04, "highest_plasma_frequency_eV": 4.57, "resistivity_times_mean_free_path_along_best_axis_1e-16_ohm_m2": 19.2, "resistivity_times_mean_free_path_along_worst_axis_1e-16_ohm_m2": 102}, "ground_state": {"method": "r²SCAN", "program": "dft", "energy_above_hull_meV_per_atom": 0, "magnetic_order": "none"}, "notes_on_the_results": {"notes": ["The plasma frequency is 4.57 eV in the ab plane and 2.04 along c, with a root mean square of 3.92. On their own k-mesh, these sums have 0.18 states per eV and atom at the Fermi level.", "The resistivity times λ is 19.2 × 10⁻¹⁶ Ω m² in the ab plane and 102 along c, with a harmonic mean of 26.3."]}, "run_times": {"this_property": ["r²SCAN single point with band energies (8 atoms, 392 k-points, bands at 66 k-points): 15 s on 4 vCPUs (AMD EPYC).", "r²SCAN single point with band energies, 2 runs (8 atoms, 392 k-points): 8 s (bands at 169 k-points) and 12 s (bands at 320 k-points) on 16 vCPUs (AMD EPYC).", "BoltzTraP2, band interpolation and Boltzmann transport, 2 runs (8 atoms, 4 bands): 7 s (66 irreducible k-points) and 8 s (169 irreducible k-points) on 4 vCPUs (Intel Xeon).", "Together these used 7.3 vCPU-minutes."]}}